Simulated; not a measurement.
{"series": "Interstitials at the coherent twin boundary on (1 1 1) in zinc-blende InAs", "what_changes": "the guest", "about": "These values are gathered from the members' own records, and the series may have further members that aren't given here. A pair of members is compared in the methods that have both. The methods disagree on it if two put it in opposite orders, each by more than any stated margin, and it's otherwise too close to tell if one is within that margin. Signs are counted likewise. A percentage is null where the mean size is within the margin. Agreement between methods doesn't show that they're right.", "quantities": [{"quantity": "the segregation energy on the lowest site found in the fault's own layers, in eV", "methods_and_checks": [{"for": ["interstitial H, at a charge of +1", "interstitial Li, at a charge of +1", "interstitial Na, at a charge of +1", "interstitial Cu, at a charge of +1"], "about": "Each energy is against a site far from the fault, and is negative where the fault binds the guest. The fault is polar: in r²SCAN an electron's potential energy steps by +0.012 eV across it, as the height rises towards the cation face. So a positive guest lies 0.012 eV higher anywhere below the fault, until free carriers screen the step. Its energies are shifted to count from the crystal on the other side, with the repeated cell's own field taken out. Every method takes r²SCAN's step, so they agree more than they otherwise would. r²SCAN relaxed a member in the DFT code, with plane waves and PAW, and any other functional is a single point on that structure, scaled to its own volume but for HSE06 and TASK. No segregation energy has been checked against a measurement."}, {"for": ["interstitial He, neutral"], "about": "Each energy is against a site far from the fault, and is negative where the fault binds the guest. r²SCAN relaxed a member in the DFT code, with plane waves and PAW, and any other functional is a single point on that structure, scaled to its own volume but for HSE06 and TASK. No segregation energy has been checked against a measurement."}], "members": [{"member": "interstitial H, at a charge of +1", "r2SCAN": -0.027, "HSE06": -0.023, "PBEsol": -0.032}, {"member": "interstitial He, neutral", "r2SCAN": -0.164, "HSE06": -0.166, "PBEsol": -0.16}, {"member": "interstitial Li, at a charge of +1", "r2SCAN": 0.001, "HSE06": 0.002, "PBEsol": 0.0}, {"member": "interstitial Na, at a charge of +1", "r2SCAN": -0.266, "HSE06": -0.259, "PBEsol": -0.284}, {"member": "interstitial Cu, at a charge of +1", "r2SCAN": -0.021, "HSE06": 0.001, "PBEsol": -0.018}], "agreement": {"margin": 0.01, "all methods": {"on_each_member's_sign": {"agree": 3, "disagree": 0, "too_close_to_tell": 2}, "on_each_pair's_order": {"agree": 8, "disagree": 0, "too_close_to_tell": 2}}, "HSE06 against r2SCAN": {"on_each_member's_sign": {"agree": 3, "disagree": 0, "too_close_to_tell": 2}, "on_each_pair's_order": {"agree": 8, "disagree": 0, "too_close_to_tell": 2}, "mean_difference": 0.0064, "mean_absolute_difference_as_percent_of_the_mean_size": 7.5, "mean_absolute_difference_in_changes_between_members_as_percent_of_their_mean_size": 8.0}, "PBEsol against r2SCAN": {"on_each_member's_sign": {"agree": 4, "disagree": 0, "too_close_to_tell": 1}, "on_each_pair's_order": {"agree": 9, "disagree": 0, "too_close_to_tell": 1}, "mean_difference": -0.0034, "mean_absolute_difference_as_percent_of_the_mean_size": 6.5, "mean_absolute_difference_in_changes_between_members_as_percent_of_their_mean_size": 7.7}}}]}